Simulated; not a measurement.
{"formula": "Ag2ZnGeSe4", "space_group": "I-4", "property": "Seebeck coefficient against doping and temperature", "of": {"carriers": "electrons"}, "method": {"name": "Boltzmann equation at a constant relaxation time, on r²SCAN's bands with spin–orbit coupling", "program": "The DFT code and BoltzTraP2 26.3.1", "known_error": "In our tests on 18 doped crystals with gaps under 1 eV in r²SCAN, it missed 76 measured coefficients by 24 μV/K in the median, and nine in ten by under 100."}, "notes": ["BoltzTraP2 interpolated the bands from 263 k-points that symmetry leaves distinct, and misses further points near the edges by about 2 meV.", "Each mass is that of one parabolic band with as many electrons and the same conductivity or Seebeck coefficient. Those are of the electrons alone, and count the undoped crystal's own among them.", "The values without an axis are for grains of all orientations side by side.", "While one sign of carrier conducts, the coefficient depends on how the relaxation time changes with energy, and not on its length. The second set of values has scattering in proportion to the density of states, which in doped crystals missed measurements by more, nearly always falling short, and sometimes had the wrong sign.", "Doping only moves the Fermi level in the static crystal's bands, which is crude at 10²¹ per cm³. Phonon drag and polarons are left out, and whether the crystal can be so doped or so heated isn't calculated.", "The remaining notes are on the crystal's structure and ground state.", "r²SCAN puts Cu's and Ag's filled d levels too high, so such a compound's gap is typically 0.6 to 1.1 eV too narrow, and can close."], "caution": "Some of these results are doubtful; see the notes after them.", "structure": {"cell": {"a": 6.005, "c": 11.012}, "sites": [["Ag", "2a", 0, 0, 0], ["Ag", "2c", 0, 0.5, 0.25], ["Zn", "2b", 0, 0, 0.5], ["Ge", "2d", 0, 0.5, 0.75], ["Se", "8g", 0.2171, 0.2576, 0.6261]], "relaxed_in": "r²SCAN", "starting_structure": "a guess, made by putting other elements into another crystal's structure, and relaxing or resizing it with learned potentials"}, "values": {"net_doping_per_cm3": [1e+18, 1e+19, 1e+20, 1e+21], "seebeck_coefficient_microvolt_per_K": {"300 K": [-203, -69, -22, null], "600 K": [-295, -129, -48, null], "900 K": [-314, -179, -81, null]}, "seebeck_coefficient_with_scattering_by_density_of_states_microvolt_per_K": {"300 K": [-149, -30, 3, null], "600 K": [-230, -69, 9, null], "900 K": [-267, -106, 6, null]}, "seebeck_coefficient_by_axis_microvolt_per_K": {"a": {"300 K": [-204, -69, -22, null], "600 K": [-297, -130, -50, null], "900 K": [-315, -181, -86, null]}, "c": {"300 K": [-201, -67, -21, null], "600 K": [-293, -127, -45, null], "900 K": [-313, -176, -72, null]}}, "conductivity_over_relaxation_time_1e18_per_ohm_m_s": {"300 K": [0.26, 2.1, 11, null], "600 K": [0.22, 1.9, 11, null], "900 K": [0.24, 1.7, 10, null]}, "conductivity_over_relaxation_time_by_axis_1e18_per_ohm_m_s": {"a": {"300 K": [0.24, 2.0, 11, null], "600 K": [0.21, 1.9, 11, null], "900 K": [0.23, 1.7, 10, null]}, "c": {"300 K": [0.28, 2.3, 12, null], "600 K": [0.24, 2.1, 11, null], "900 K": [0.26, 1.8, 10, null]}}, "undoped_seebeck_coefficient_microvolt_per_K": {"600 K": -398, "900 K": -276}, "undoped_seebeck_coefficient_with_scattering_by_density_of_states_microvolt_per_K": {"600 K": -528, "900 K": -334}, "undoped_seebeck_coefficient_by_axis_microvolt_per_K": {"a": {"600 K": -400, "900 K": -272}, "c": {"600 K": -395, "900 K": -282}}, "undoped_conductivity_over_relaxation_time_1e18_per_ohm_m_s": {"600 K": 0.0071, "900 K": 0.12}, "undoped_conductivity_over_relaxation_time_by_axis_1e18_per_ohm_m_s": {"a": {"600 K": 0.0068, "900 K": 0.11}, "c": {"600 K": 0.0078, "900 K": 0.12}}, "undoped_carriers_of_each_sign_per_cm3": {"600 K": 2.7e+16, "900 K": 5.3e+17}, "fermi_level_above_the_conduction_band_bottom_eV": {"300 K": [0.02, 0.15, 0.48, null], "600 K": [-0.04, 0.13, 0.47, null], "900 K": [-0.11, 0.09, 0.43, null]}, "conductivity_mass_in_electron_masses": {"300 K": [0.11, 0.14, 0.25, null], "600 K": [0.13, 0.15, 0.26, null], "900 K": [0.15, 0.16, 0.28, null]}, "seebeck_mass_in_electron_masses": {"300 K": [0.098, 0.11, 0.16, null], "600 K": [0.11, 0.11, 0.18, null], "900 K": [0.12, 0.12, 0.2, null]}, "highest_power_factor_over_relaxation_time_1e10_W_per_m_K2_s": {"300 K": 1.2, "600 K": 3.2, "900 K": 7.8}, "doping_at_that_power_factor_per_cm3": {"300 K": 3e+18, "600 K": 9e+18, "900 K": 1e+20}, "seebeck_coefficient_at_that_power_factor_microvolt_per_K": {"300 K": -136, "600 K": -135, "900 K": -78}, "with_a_coefficient_of_at_least_100_microvolt_per_K": {"highest_power_factor_over_relaxation_time_1e10_W_per_m_K2_s": {"900 K": 6.0}, "doping_at_that_power_factor_per_cm3": {"900 K": 4e+19}, "seebeck_coefficient_at_that_power_factor_microvolt_per_K": {"900 K": -101}}, "gap_of_these_bands_eV": 0.64}, "ground_state": {"method": "r²SCAN", "program": "dft", "energy_above_hull_meV_per_atom": 0, "magnetic_order": "none"}, "notes_on_the_results": {"notes": ["The undoped crystal's own electrons and holes change the coefficient by 10 μV/K or more up to 10¹⁸ per cm³ at 900 K, and the second set's often at heavier doping and lower temperature too. Those values hang on the gap, and on giving electrons and holes the same relaxation time. r²SCAN usually makes a gap too narrow. HSE06 gives these bands a gap of 1.23 eV.", "The bands have a gap of 0.64 eV, against a gap of 0.68 eV without spin–orbit coupling.", "Within 0.3 eV of their bottom, the conduction bands have minima at Γ (one valley).", "The undoped values hang on the gap, and the coefficient above all on the assumption that electrons and holes have the same relaxation time. At 600 K they hold only for a perfect crystal, since a real one's defects can outnumber so few carriers. At 300 K the gap is too wide for the sums to give them.", "A null Seebeck coefficient at one doping is where the Fermi level would lie over 0.5 eV beyond the gap, which wasn't calculated.", "The highest power factor is sought among the dopings of 10¹⁷ to 10²¹ per cm³ that give the coefficient the carriers' own sign, and leave the Fermi level within 0.5 eV of the gap. At 900 K it is still rising at one of those limits. At 900 K its coefficient is under 100 μV/K in size, so the carriers' own conduction of heat would leave a poor thermoelectric."]}, "run_times": {"this_property": ["r²SCAN+SOC single point with band energies, 4 runs (8 atoms, 5×5×5 k-mesh): from 19 s (bands at 21 k-points) to 62 s (bands at 108 k-points) on 16 vCPUs (AMD EPYC), summing to 2.6 min.", "BoltzTraP2, band interpolation and Boltzmann transport (8 atoms, 10 bands, 263 irreducible k-points): 11 s on 4 vCPUs (AMD EPYC).", "BoltzTraP2, band interpolation and search for valleys (8 atoms, 10 bands, 263 irreducible k-points): 11 s on 4 vCPUs (AMD EPYC).", "Together these used 43 vCPU-minutes."]}}